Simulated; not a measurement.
{"series": "Adsorption of chlorinating gases on bare monoclinic HfO₂(-111)", "what_changes": "the gas", "about": "These values are gathered from the members' own records, and the series may have further members that aren't given here. A pair of members is compared in the methods that have both. The methods disagree on it if two put it in opposite orders, each by more than any stated margin, and it's otherwise too close to tell if one is within that margin. Signs are counted likewise. A percentage is null where the mean size is within the margin. Agreement between methods doesn't show that they're right.", "quantities": [{"quantity": "adsorption energy, in eV", "methods_and_checks": ["Plane-wave PAW DFT, with one adsorbate in a periodic slab's cell. A learned potential proposed the poses, r²SCAN+rVV10 relaxed the best, and the other functionals took its lowest structure, which they relaxed again on metals and left as it was elsewhere, so another form may be lower in them. Each value is for the lowest structure found in which the adsorbate stays whole, counted from the clean slab and the free adsorbate, and is negative for binding. A member that reacted in every start, or in effect in its lowest structure, is missing. Reactions weren't searched for and no barrier was calculated, so a member with no remark on a lower product may be only metastable too. Members can also differ in their cell, as each one's coverage shows, and unlike surfaces in their slab's thickness and in how fully they're ended."], "members": [{"member": "Cl2", "note": "0.8 per nm²; Cl bonded to the surface's Hf at 2.65 Å; the search also met a lower product of a reaction, at -1.54 eV in r²SCAN+rVV10; its class is unchecked against measurements", "r²SCAN+rVV10": -0.76, "rev-vdW-DF2": -0.66, "RPBE-D3": -0.53, "HSE06-D3": -0.66, "ωB97M-V": -0.51}, {"member": "BCl3", "note": "0.8 per nm²; B bonded to the surface's O at 1.37 Å; its class is unchecked against measurements", "r²SCAN+rVV10": -2.95, "rev-vdW-DF2": -2.57, "RPBE-D3": -2.29, "HSE06-D3": -3.12, "ωB97M-V": -3.07}, {"member": "SOCl2", "note": "0.8 per nm²; Cl bonded to the surface's Hf at 2.57 Å, with 1 S–Cl bond much stretched; the search also met a lower product of a reaction, at -3.23 eV in r²SCAN+rVV10; its class is unchecked against measurements; its own record has a doubt", "r²SCAN+rVV10": -2.15, "rev-vdW-DF2": -1.67, "RPBE-D3": -1.28, "HSE06-D3": -2.24, "ωB97M-V": -2.12}], "agreement": {"margin": 0.05, "all methods": {"on_each_member's_sign": {"agree": 3, "disagree": 0}, "on_each_pair's_order": {"agree": 3, "disagree": 0}}, "rev-vdW-DF2 against r²SCAN+rVV10": {"on_each_member's_sign": {"agree": 3, "disagree": 0}, "on_each_pair's_order": {"agree": 3, "disagree": 0}, "mean_difference": 0.32, "mean_absolute_difference_as_percent_of_the_mean_size": 16.4, "mean_absolute_difference_in_changes_between_members_as_percent_of_their_mean_size": 17.4}, "RPBE-D3 against r²SCAN+rVV10": {"on_each_member's_sign": {"agree": 3, "disagree": 0}, "on_each_pair's_order": {"agree": 3, "disagree": 0}, "mean_difference": 0.587, "mean_absolute_difference_as_percent_of_the_mean_size": 30.0, "mean_absolute_difference_in_changes_between_members_as_percent_of_their_mean_size": 29.2}, "HSE06-D3 against r²SCAN+rVV10": {"on_each_member's_sign": {"agree": 3, "disagree": 0}, "on_each_pair's_order": {"agree": 3, "disagree": 0}, "mean_difference": -0.0533, "mean_absolute_difference_as_percent_of_the_mean_size": 6.1, "mean_absolute_difference_in_changes_between_members_as_percent_of_their_mean_size": 12.3}, "ωB97M-V against r²SCAN+rVV10": {"on_each_member's_sign": {"agree": 3, "disagree": 0}, "on_each_pair's_order": {"agree": 3, "disagree": 0}, "mean_difference": 0.0533, "mean_absolute_difference_as_percent_of_the_mean_size": 6.8, "mean_absolute_difference_in_changes_between_members_as_percent_of_their_mean_size": 16.9}}}]}